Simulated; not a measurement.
{"formula": "TiW2", "space_group": "P-3m1", "property": "magnetic ground state among collinear orders", "method": {"name": "r²SCAN", "program": "dft", "known_error": "On metals with no moment on V to Ni or in an f shell in our tests, it told rightly whether a magnet has a net moment or is an antiferromagnet in 4 of 7, gave moments to 7 of 18 that have no magnetic order, and made weak magnets' moments several times too large. Its competing phases and elements may have used one too. Put on one zero, their energies agreed within 0.13 meV per atom in nine of ten, but about one magnetic run in fifty ended in another state."}, "notes": ["The moments are spins alone, and a site's is that within a sphere whose radius is about 0.4 of its atom's shortest bond.", "The values with spin–orbit coupling rest on a further run, with no atom moved and the spins started along c. All the others leave it out."], "caution": "Some of these results are doubtful; see the notes after them.", "values": {"magnetic_order": "antiferromagnetic", "kind_of_order_is_decided_in_this_method": false, "net_moment_μB_per_formula_unit": 0.0, "site_moments_μB": {"Ti": [0.31, -0.31]}, "with_spin_orbit": {"sizes_of_spin_moments_μB": {"Ti": 0.32}}, "without_it_on_the_same_k_points": {"sizes_of_spin_moments_μB": {"Ti": 0.31}}, "list_of_orders": [{"order": "the ground state's order (spins opposed in 2/3 of the Ti–Ti pairs at 4.48 Å)", "energy_meV_per_magnetic_atom": -1.6}, {"order": "parallel spins (0.4 μB on Ti)", "energy_meV_per_magnetic_atom": 0}, {"order": "spins opposed in 1/3 of the Ti–Ti pairs at 4.48 Å", "energy_meV_per_magnetic_atom": 0.3}, {"order": "no moments", "energy_meV_per_magnetic_atom": 15.5}]}, "structure": {"cell": {"a": 4.487, "c": 2.74}, "sites": [["Ti", "1a", 0, 0, 0], ["W", "2d", "1/3", "2/3", 0.3521]], "relaxed_in": "r²SCAN", "starting_structure": "a guess, made by putting other elements into another crystal's structure, and relaxing or resizing it with learned potentials"}, "ground_state": {"method": "r²SCAN", "program": "dft", "energy_above_hull_meV_per_atom": 9}, "notes_on_the_results": {"notes": ["By their coarse meshes of k-points, the list's energies can be several meV off.", "The magnetic order is undecided, since the lowest states are too close to rank with confidence. One of them has a net moment of 0.5 μB per formula unit, and the values are for another. Spins are parallel out to 2.74 Å, and opposed in 2/3 of the Ti–Ti pairs at 4.49 Å and in 2/3 at 5.26 Å. The spins form alternating (100) layers, 3.9 Å apart. DFT often gives a metal weak moments that the real one lacks, so this one's may not be real.", "This is the lowest state found from eight collinear starts. The list's distances and energies, per Ti, are from rougher runs with fewer k-points, on the structure relaxed from parallel spins. With the two compared states relaxed and with the full k-points, this state lies 1.2 meV per Ti below parallel spins."]}}